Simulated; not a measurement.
{"series": "Ordered monolayers: R–NH₂ → RNH₂*; bare Ir(111); 3.93 molecules per nm²", "what_changes": "the tail", "about": "These values are gathered from the members' own records, and the series may have further members that aren't given here. A pair of members is compared in the methods that have both. The methods disagree on it if two put it in opposite orders, each by more than any stated margin, and it's otherwise too close to tell if one is within that margin. Signs are counted likewise. A percentage is null where the mean size is within the margin. Agreement between methods doesn't show that they're right.", "quantities": [{"quantity": "the energy of the equation, per molecule, in eV", "members": [{"member": "R = butyl", "rev-vdW-DF2": -1.42, "r²SCAN+rVV10": -1.57, "optB88-vdW": -1.52, "BEEF-vdW": -0.9}, {"member": "R = phenyl", "note": "Not every molecule has a bond to the face, going by distances. A ring has leant over, and binds the metal through its own carbons, so its values are unlike an upright layer's, which in BEEF-vdW is often the lower.", "rev-vdW-DF2": -1.41, "r²SCAN+rVV10": -1.62, "optB88-vdW": -1.32, "BEEF-vdW": -0.6}, {"member": "R = octyl", "rev-vdW-DF2": -1.79, "r²SCAN+rVV10": -1.94, "optB88-vdW": -2.02, "BEEF-vdW": -1.19}, {"member": "R = dodecyl", "rev-vdW-DF2": -2.14, "r²SCAN+rVV10": -2.31, "optB88-vdW": -2.52, "BEEF-vdW": -1.46}, {"member": "R = octadecyl", "rev-vdW-DF2": -2.68, "r²SCAN+rVV10": -2.85, "optB88-vdW": -3.27, "BEEF-vdW": -1.93}], "agreement": {"margin": 0.1, "r²SCAN+rVV10 against rev-vdW-DF2": {"on_each_member's_sign": {"agree": 5, "disagree": 0}, "on_each_pair's_order": {"agree": 9, "disagree": 0, "too_close_to_tell": 1}, "mean_difference": -0.17, "mean_absolute_difference_as_percent_of_the_mean_size": 9.0, "mean_absolute_difference_in_changes_between_members_as_percent_of_their_mean_size": 4.3}, "optB88-vdW against rev-vdW-DF2": {"on_each_member's_sign": {"agree": 5, "disagree": 0}, "on_each_pair's_order": {"agree": 9, "disagree": 0, "too_close_to_tell": 1}, "mean_difference": -0.242, "mean_absolute_difference_as_percent_of_the_mean_size": 14.7, "mean_absolute_difference_in_changes_between_members_as_percent_of_their_mean_size": 50.3}, "BEEF-vdW against rev-vdW-DF2": {"on_each_member's_sign": {"agree": 5, "disagree": 0}, "on_each_pair's_order": {"agree": 9, "disagree": 0, "too_close_to_tell": 1}, "mean_difference": 0.672, "mean_absolute_difference_as_percent_of_the_mean_size": 35.6, "mean_absolute_difference_in_changes_between_members_as_percent_of_their_mean_size": 22.4}}}, {"quantity": "the change of work function, in eV"}]}